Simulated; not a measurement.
{"material": "Pm-3m K₃OI(110) on R-3m CaCN₂(01-12)", "family": "junctions of semiconductors and insulators", "design": {"substrate": "CaCN2", "film": "K3OI", "fit": 1}, "method": "One abrupt interface between two stoichiometric slabs in vacuum, at 0 K, with the film strained to the substrate. Indices are on the axes of each space group's standard setting. Each crystal was relaxed beforehand in r²SCAN+rVV10 in VASP. The learned potential PET-MAD ranked its faces and endings, and with D3 chose the arrangement, and but for magnetic metals and some other magnets set the film's thinning and inner displacements and each slab's far face, which DFT holds as they are. r²SCAN+rVV10 in our DFT code (PAW, 480 eV, dipole correction) relaxed up to 6 Å on each side of the interface, and the same atoms of each slab alone, for up to three pairs of endings. The values are those of the pair with the highest work of separation less the cost of its two cuts, which is the potential's less what the bare slabs gain in DFT. Band edges are those of the unstrained bulk crystals in HSE06, plus any spin–orbit shift from r²SCAN in VASP, lined up by the atoms' potentials in each slab's middle, and followed to the interface along any field there.", "check_against_measurements": {"summary": "The valence offsets were compared with published measurements on 103 pairs, whatever face was measured, and the conduction offsets on 40, many of them derived from measured gaps. They were 0.91 and 0.93 eV off (root mean square). Half of the valence offsets were within 0.38 eV, but 19 missed by over 1 eV, and the worst by 3.9 eV. Sorted afterwards, those with a face that is said to be made neutral by a partly filled plane, or with a warning of a field, did no better than predicting no change, and those with a gap of over 6 eV were about 1.2 eV off. The work and the dipole are unchecked. About a fifth of the library was added after this comparison: most of its magnets, ordered alloys and semimetals, every crystal of over 24 atoms, and those with Pr, Nd or a noble gas.", "properties": {"valence offset": {"bar": "missed, with a mean error in a change of 0.92 eV, against a bar of 0.35 and 1.76 for predicting no change", "least_change_taken_as_resolved": "0.95 eV"}, "conduction offset": {"bar": "missed, with a mean error in a change of 0.70 eV, against a bar of 0.35 and 1.42 for predicting no change", "least_change_taken_as_resolved": "0.95 eV"}}}, "known_limit": "Our DFT code often warns that a k-mesh, which is shifted off Γ, lacks the crystal's symmetry. For 107 bulk crystals with that warning, the HSE06 gaps were within 0.1 eV of VASP's. Its effect on the slabs is untested.", "warnings": ["Nothing tests how far the two crystals would react in time, or whether this interface could be grown. Other faces, endings or oxygen contents can give very different values."], "caution": "Some of these results are doubtful; see the notes after them.", "substrate": {"formula": "CaCN2", "space_group": "R-3m", "lattice_lengths_A": [3.667, 3.667, 14.834], "face": "(01-12)", "cells_in_the_ending": 1, "outer_planes_before_relaxing": "N, CaC at 0.5 Å, N at 1.0 Å, N at 2.9 Å", "on_the_relaxed_bare_face": "each element's outermost atom lies at a depth of 0.0 Å for N, 0.4 Å for C and 0.4 Å for Ca", "hse06_gap_eV": 4.85, "r2scan_rvv10_gap_without_spin_orbit_coupling_eV": 3.92, "spin_orbit_coupling_included": false, "bare_ionisation_energy_eV": 5.4, "bare_electron_affinity_eV": 0.55}, "film": {"formula": "K3OI", "space_group": "Pm-3m", "lattice_lengths_A": [5.258, 5.258, 5.258], "face": "(110)", "cells_in_the_ending": 1, "outer_planes_before_relaxing": "K, KOI at 1.9 Å (the cut goes through a plane of K₂, and leaves it partly filled, with K)", "on_the_relaxed_bare_face": "each element's outermost atom lies at a depth of 0.0 Å for K, 1.5 Å for I and 1.6 Å for O", "note": "The lattice lengths are the unstrained crystal's, and the bare levels the strained film's.", "hse06_gap_eV": 2.36, "r2scan_rvv10_gap_without_spin_orbit_coupling_eV": 1.57, "spin_orbit_coupling_included": true, "bare_ionisation_energy_eV": 2.06, "bare_electron_affinity_eV": -0.3}, "fit": "1 cell of K₃OI(110) on 2 of CaCN₂(01-12), with [001] along [01-1-1], in 39.4 Å² and 81 atoms; the film is strained by +2.3% and −1.4% in the plane and +0.1% along its normal", "values": {"valence_offset_eV": 2.72, "conduction_offset_eV": 0.22, "work_of_separation_J_per_m2": 0.25, "shortest_distance_across_A": 3.07, "interface_dipole_eV": -0.63, "alignment": "staggered (type II), with the lower conduction edge in CaCN₂ and the higher valence edge in K₃OI"}, "standard_errors": {}, "definitions": {"valence_offset_eV": "The film's valence edge less the substrate's.", "conduction_offset_eV": "The film's conduction edge less the substrate's.", "work_of_separation_J_per_m2": "The energy to part the interface into two relaxed slabs, with the film still strained.", "shortest_distance_across_A": "The shortest distance between an atom of the substrate and one of the film.", "interface_dipole_eV": "How far joining raises the film's levels against the substrate's, from where a common vacuum level puts them."}, "search": ["the learned potential PET-MAD, with D3's dispersion, relaxed 32 placings, and has a work of separation of 0.44 J/m² for this one", "CaCN₂ ends, before relaxing and in one cell of its face, in N, CaC at 0.5 Å, N at 1.0 Å, N at 2.9 Å", "K₃OI ends, before relaxing and in one cell of its face, in K, KOI at 1.9 Å (the cut goes through a plane of K₂, and leaves it partly filled, with K)"], "other_endings": [], "bonding": "shortest distance across 3.07 Å (K–C, the film's atom first); contacts within 1.17 times their covalent radii and 0.7 Å of both atoms' shortest: K–C 5.1 per nm² at 3.07–3.09 Å, K–N 5.1 per nm² at 3.11–3.14 Å, K–Ca 5.1 per nm² at 3.64–4.34 Å", "structure": {"cell_A": [[0.0, 5.379, 0.0], [-7.334, 0.0, 0.0], [0.0, 0.0, 51.84]], "symbols": "N Ca C N N Ca C N N Ca C N N Ca C N N Ca C N N Ca C N N Ca C N N Ca C N N Ca C N N Ca C N N Ca C N N Ca C N N Ca C N N Ca C N K K O I K K K O I K K K O I K K K O I K K K O I K", "substrate_atoms": 56, "positions_from_the_learned_potential_A": [[-1.83, 1.68, 6.76], [-3.66, 3.15, 7.21], [-1.83, 0.52, 7.13], [-1.83, 4.72, 7.52], [-3.67, 2.97, 9.61], [-1.83, 4.52, 10.03], [-3.67, 1.83, 10.07], [-7.33, 0.7, 10.53], [-1.83, 4.2, 12.49], [-3.67, 0.38, 12.97], [-1.83, 3.07, 12.97], [-1.83, 1.94, 13.45], [-3.67, 0.07, 15.41], [-1.83, 1.63, 15.89], [-3.67, 4.32, 15.89], [-0.0, 3.19, 16.37], [-1.83, 1.32, 18.33], [-3.67, 2.88, 18.81], [-1.83, 0.19, 18.81], [-1.83, 4.44, 19.29], [-3.67, 2.59, 21.3], [-1.85, 4.14, 21.72], [-3.66, 1.46, 21.76], [-0.02, 0.31, 22.1], [-1.81, 3.96, 24.38], [-3.67, 0.18, 24.62], [-1.82, 2.79, 24.78], [-1.79, 1.63, 25.19], [-5.5, 1.68, 6.76], [-7.33, 3.15, 7.21], [-5.5, 0.52, 7.13], [-5.5, 4.72, 7.52], [-0.0, 2.97, 9.61], [-5.5, 4.52, 10.03], [-7.33, 1.83, 10.07], [-3.67, 0.7, 10.53], [-5.5, 4.2, 12.49], [0.0, 0.38, 12.97], [-5.5, 3.07, 12.97], [-5.5, 1.94, 13.45], [-7.33, 0.07, 15.41], [-5.5, 1.63, 15.89], [0.0, 4.32, 15.89], [-3.67, 3.19, 16.37], [-5.5, 1.32, 18.33], [0.0, 2.88, 18.81], [-5.5, 0.19, 18.81], [-5.5, 4.44, 19.29], [-7.33, 2.62, 21.28], [-5.49, 4.17, 21.71], [-0.01, 1.47, 21.68], [-3.64, 0.32, 22.23], [-5.52, 4.03, 24.3], [-0.01, 0.22, 24.43], [-5.51, 2.84, 24.61], [-5.52, 1.66, 24.94], [-7.05, 3.22, 45.08], [-1.86, 0.54, 43.52], [-1.48, 3.22, 43.47], [-5.45, 0.54, 43.49], [-3.52, 3.23, 41.85], [-7.13, 3.22, 41.52], [-5.2, 0.54, 39.81], [-5.19, 3.23, 39.81], [-1.53, 0.54, 39.81], [-7.02, 3.23, 37.95], [-3.36, 3.22, 37.95], [-1.53, 0.54, 36.09], [-1.52, 3.23, 36.09], [-5.2, 0.54, 36.09], [-3.36, 3.23, 34.23], [-7.02, 3.22, 34.23], [-5.19, 0.54, 32.31], [-5.19, 3.22, 32.44], [-1.55, 0.55, 32.47], [-7.13, 3.23, 30.65], [-3.55, 3.21, 30.29], [-1.83, 0.57, 28.49], [-1.5, 3.28, 28.83], [-5.41, 0.45, 28.69], [-7.15, 3.06, 27.06]], "relaxed_positions_A": [[-1.83, 1.68, 6.76], [-3.66, 3.15, 7.21], [-1.83, 0.52, 7.13], [-1.83, 4.72, 7.52], [-3.67, 2.97, 9.61], [-1.83, 4.52, 10.03], [-3.67, 1.83, 10.07], [-7.33, 0.7, 10.53], [-1.83, 4.2, 12.49], [-3.67, 0.38, 12.97], [-1.83, 3.07, 12.97], [-1.83, 1.94, 13.45], [-3.67, 0.07, 15.41], [-1.83, 1.63, 15.89], [-3.67, 4.32, 15.89], [0.0, 3.19, 16.37], [-1.83, 1.32, 18.33], [-3.67, 2.88, 18.81], [-1.83, 0.19, 18.81], [-1.83, 4.44, 19.29], [-3.67, 2.58, 21.26], [-1.84, 4.13, 21.75], [-3.65, 1.45, 21.74], [-0.02, 0.31, 22.07], [-1.8, 3.96, 24.26], [-3.67, 0.15, 24.71], [-1.81, 2.78, 24.64], [-1.79, 1.63, 25.03], [-5.5, 1.68, 6.76], [-7.33, 3.15, 7.21], [-5.5, 0.52, 7.13], [-5.5, 4.72, 7.52], [-0.0, 2.97, 9.61], [-5.5, 4.52, 10.03], [-7.33, 1.83, 10.07], [-3.67, 0.7, 10.53], [-5.5, 4.2, 12.49], [0.0, 0.38, 12.97], [-5.5, 3.07, 12.97], [-5.5, 1.94, 13.45], [-7.33, 0.07, 15.41], [-5.5, 1.63, 15.89], [0.0, 4.32, 15.89], [-3.67, 3.19, 16.37], [-5.5, 1.32, 18.33], [0.0, 2.88, 18.81], [-5.5, 0.19, 18.81], [-5.5, 4.44, 19.29], [-7.32, 2.62, 21.25], [-5.47, 4.17, 21.73], [-0.0, 1.47, 21.66], [-3.63, 0.33, 22.23], [-5.51, 4.04, 24.21], [0.01, 0.2, 24.45], [-5.5, 2.83, 24.47], [-5.5, 1.65, 24.74], [-7.09, 3.22, 44.99], [-1.9, 0.54, 43.43], [-1.52, 3.22, 43.38], [-5.49, 0.54, 43.4], [-3.55, 3.23, 41.76], [-7.17, 3.22, 41.43], [-5.24, 0.54, 39.72], [-5.23, 3.23, 39.72], [-1.57, 0.54, 39.72], [-7.06, 3.23, 37.86], [-3.39, 3.22, 37.86], [-1.57, 0.54, 36.0], [-1.56, 3.23, 36.0], [-5.23, 0.54, 36.0], [-3.39, 3.23, 34.14], [-7.06, 3.22, 34.14], [-5.22, 0.53, 32.29], [-5.22, 3.22, 32.28], [-1.6, 0.55, 32.31], [-7.2, 3.26, 30.61], [-3.59, 3.19, 30.21], [-1.81, 0.55, 28.61], [-1.53, 3.29, 28.71], [-5.39, 0.36, 28.32], [-7.19, 3.01, 27.02]], "largest_force_eV_per_A": 0.06}, "notes_on_the_results": {"warnings": ["K₃OI's bare levels, and so the dipole, are those of its partly filled plane, and may be far from a real surface's. So may the line-up, where the crystals hardly bond."]}, "run_times": ["structure search with the learned potential PET-MAD and D3 (81 atoms): 223 s on 16 vCPUs (AMD EPYC).", "r²SCAN+rVV10 potentials and edges of a bulk crystal in our DFT code, 2 runs (4 to 5 atoms): 5 to 9 s each on 16 vCPUs (AMD EPYC).", "HSE06 band edges of a bulk crystal in our DFT code, 2 runs (4 to 5 atoms): 8 to 16 s each on 16 vCPUs (Intel Xeon).", "r²SCAN+rVV10 relaxation of a slab in our DFT code, 3 runs (25 to 81 atoms): 26 to 129 s each on 16 vCPUs (AMD EPYC).", "r²SCAN+rVV10 single point of a slab in our DFT code, 3 runs (25 to 81 atoms): 13 to 76 s each on 16 vCPUs (AMD EPYC, Intel Xeon)."]}